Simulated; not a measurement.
{"formula": "Y3Ni2Rh4", "space_group": "P-1", "property": "Bader charges", "method": {"name": "r²SCAN, with Bader's analysis of the density", "program": "our DFT code", "known_error": "In our tests on over 100 crystals, our DFT code's and VASP's mean charges of an element differed by 0.01 e in the median, and by about 0.3 e at most, in perchlorates, where our DFT code's match a calculation with all the electrons."}, "notes": ["Sites are numbered by element in the order of the structure's list, and are given only where an element's atoms differ by 0.05 e or more.", "A Bader charge is not an oxidation state: in a salt it's usually smaller, and in an alloy it also counts how the atoms share the space.", "Our own script averages the atoms' charges, and gives any maximum of the density on a bond between two like atoms of a non-metal or metalloid to those atoms.", "Electrons between the atoms, as in an electride, count as an atom's unless the density has a maximum there."], "structure": {"cell": {"a": 5.095, "b": 5.145, "c": 12.977, "alpha": 87.98, "beta": 88.84, "gamma": 62.3}, "sites": [["Y", "2i", 0.1599, 0.1664, 0.2082], ["Y", "2i", 0.1669, 0.1714, 0.4568], ["Y", "2i", 0.4957, 0.5094, 0.1235], ["Ni", "1a", 0, 0, 0], ["Ni", "1d", 0.5, 0, 0], ["Ni", "2i", 0.3385, 0.33, 0.6672], ["Rh", "1c", 0, 0.5, 0], ["Rh", "1h", 0.5, 0.5, 0.5], ["Rh", "2i", 0.1609, 0.6696, 0.3316], ["Rh", "2i", 0.1825, 0.1566, 0.8361], ["Rh", "2i", 0.3372, 0.8304, 0.6672]], "relaxed_in": "r²SCAN", "starting_structure": "a guess, made by putting other elements into another crystal's structure, and relaxing or resizing it with learned potentials"}, "values": {"mean_charges_e": {"Y": 1.6, "Ni": -0.44, "Rh": -0.98}, "charges_of_unlike_sites_e": {"Ni1": -0.47, "Ni2": -0.53, "Ni3": -0.37, "Rh1": -1.08, "Rh2": -0.97, "Rh3": -0.94, "Rh4": -1.01, "Rh5": -0.96}, "mean_basin_volumes_Å3": {"Y": 14.5, "Ni": 14.6, "Rh": 19.5}}, "ground_state": {"method": "r²SCAN", "program": "our DFT code", "energy_above_hull_meV_per_atom": 12, "magnetic_order": "none"}, "run_times": {"this_property": ["Our DFT code, r²SCAN single point with Bader charges (18 atoms, 320 k-points): 73 s on 16 vCPUs (AMD EPYC)."]}}